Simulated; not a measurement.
{"series": "Thermal ALD from Ni(tmeda)Cl2 and Al(N(CH3)2)3 and then H2", "what_changes": "the film or its face", "about": "These values are gathered from the members' own records, and the series may have further members that aren't given here. A pair of members is compared in the methods that have both. The methods disagree on it if two put it in opposite orders, each by more than any stated margin, and it's otherwise too close to tell if one is within that margin. Signs are counted likewise. A percentage is null where the mean size is within the margin. Agreement between methods doesn't show that they're right.", "quantities": [{"quantity": "the lowest temperature at which one dose of the precursor by itself leaves a C atom a nm² in broken ligands, in K", "methods_and_checks": ["Our own mean-field simulations of thermal ALD on one face of the film, every 25 °C from 50 to 650 °C, with rate constants from plane-wave DFT: rev-vdW-DF2's structures and vibrations, and each functional's single points. Doses are 10 Pa of the precursor for 2 s and 100 Pa of each co-reactant for 10 s. optB88-vdW is close kin to rev-vdW-DF2, and RPBE has no dispersion, which can give a molecule a false barrier to landing. The model has only the film's own surface and buries free carbon only where a quantity says so, so it can miss the decomposition that ends a real window. It assumes that by-products never return, so that an uphill cycle can run, that a dose of Si or B limits itself, and that just one layer of a compound film can react in a cycle, and mixes freely. It also assumes that H and a co-reactant's own species don't crowd the precursor's, though in DFT's layers they do. Many windows rest on that, so a note gives rev-vdW-DF2's value with shared crowding where it differs. Each cycle has its own list of steps, whose choice can change a carbon-bearing precursor's growth hundreds of times, and decide whether there is any. A full layer can jam, since a step's products need their whole size in it, which can give a false lack of growth. Growth can be very sensitive to those sizes: making one residue 7% smaller cut one cycle's a hundredfold, and giving fragments that differ only in H their own sizes, in place of one, moved some onsets by over 200 K, in several functionals alike. Growth counts as the film's where it's near its composition, the precursor doesn't go on depositing with its residues, and no one foreign solid stays favoured, with over one atom a nm² of its foreign elements on the face, through all the doses (in unlimited growth, the precursor's) of the last cycle, or of most of the last ones where they swing. One usually is after some dose, so a real film may be impure. Growth doesn't count as self-limited where a longer dose of the precursor, or of a co-reactant with Al or Zn, was found to raise the deposit steeply, to several layers. All four functionals put every checked deposition from a halide, a carbonyl or RuO4 too far uphill, by about half of its enthalpy's mean size, so a lack of growth, or etching, may be false even where they agree. This model missed our pass mark against published processes (70% of each outcome right, and temperatures within 50 K, better than guessing their median and 75% in order). So did an earlier version, whose cases guided its changes. It ran at its own doses, on flat faces, and is fitted to no case, but wasn't built blind to any. Growth counted, self-limited or not, at any temperature that the paper tried, unless one foreign solid stayed favoured. The figures are rev-vdW-DF2's. Its new cases are too few for a pass. Of 6 processes that grew the metal, it grew it in 3, but all of those are just old cases with one more dose. In 6 that grew an oxide or a nitride, it grew no metal, but nothing else either. For 7 precursors, its temperatures of decomposition were a mean 219 K from the published ones (42% of the absolute temperature; +162 K with its sign), or 120 K (23%; +40 K) if their carbon can become graphite, against 85 K for guessing their median. Many of the published ones are only upper bounds, and one is disputed. On the old cases, which are no test of the changes, it grew the metal in 19 of the 24 that did (RPBE in 4, and rev-vdW-DF2 in 2 if every adsorbate crowds every other), and wrongly in 3 of the 11 that didn't. It was off by 78 K (16%; +58 K) in 18 lowest reported temperatures of growth, against 47 K for guessing, and by 267 K (50%; +255 K) in 8 of decomposition, or 126 K (24%; +37 K) with graphite, against 86 K. Temperatures outside 50 to 650 °C count as those ends, and without graphite 9 of the 15 precursors didn't decompose below 650 °C. Most of the processes that grew the metal burn the ligands of Ru, Rh or Ir, and none confirms the model's growth from a chloride, or of a silicide or an aluminide. The model also missed our pass mark on published processes for Co, Cu, Ni, Pt, W and four nitrides, with no silicide or aluminide among them. They were listed beforehand, but the model was then changed after runs on closely related cycles, and a few weren't calculated. In rev-vdW-DF2 it grew the metal in 13 of 15 that did (7 if every adsorbate crowds every other, and 4 in RPBE), though two of those were only a Cu precursor's own decomposition. The count stayed at 13 until more of nitrogen's steps were added, which made it 14, but that came after these results had been seen, so the gain is no test. It grew the metal in just 2 of 12 more that had been set aside as poorer tests. It grew a conducting nitride in 2 of 10 that did, and only from 450 °C. Of 28 that gave an oxide, another nitride or nothing, it wrongly grew the conductor in 11 (4 with that crowding), and nothing in 14. With O₂ or O₃ as the only co-reactant, all 12 processes of Co, Cu, Ni and W really gave oxides, but it gave the metal in 7. It was off by a mean 122 K (23% of the absolute temperature; +89 K with its sign) in 11 lowest reported temperatures of growth, most of all on the nitrides, against 79 K for guessing their median. In 11 temperatures of decomposition, many only bounds and none on Cu or Ni, it was off by 264 K (51%; +264 K), or 135 K (26%; +84 K) with graphite, against 66 K. Those figures count as 650 °C the 2 that didn't grow below that, and the 7 that didn't decompose (1 with graphite)."], "members": [{"member": "NiAl(100)", "note": "None up to 923 K in RPBE. Perhaps lower in rev-vdW-DF2 and r²SCAN+rVV10. Any metal from the precursor by itself grows at this compound face's rates, though it would soon cover the face, so such growth may be false. As the precursor lands, a ligand already lets go of much of its hold on the metal, so its binding includes that, and its first barriers aren't those of the whole molecule. Whether a search finds such a form is partly chance, and can make similar precursors' binding differ by over 2 eV. The precursor's carbon has no sink in the model's main runs, so any that stays shuts the face, and limits the growth by assumption. A lack of deposition by the precursor alone, or a window's upper end, is therefore no sign that it's stable. In the other limit, if its carbon can also become graphite with no barrier, which may be too easy, the precursor alone first goes on depositing at 350 °C in rev-vdW-DF2. Only bare C atoms and chains become graphite, so any other fragments can jam the face, and delay that by over 100 K. Each functional takes free Ni(tmeda)Cl2 at its own lowest spin, with 0 unpaired electrons in rev-vdW-DF2, but 2 in r²SCAN+rVV10 and 2 in RPBE. On the face they all began from rev-vdW-DF2's spin, so one that favours another may bind it too weakly, by up to several tenths of an eV. Near or below the simulated amounts of C*, DFT's layers rebuild the face or react, so their saturation is unsure, and a real face may go on reacting.", "rev-vdW-DF2": 323.0, "r²SCAN+rVV10": 323.0, "optB88-vdW": 348.0}, {"member": "NiAl(110)", "note": "With shared crowding, 598 K. The precursor's carbon has no sink in the model's main runs, so any that stays shuts the face, and limits the growth by assumption. A lack of deposition by the precursor alone, or a window's upper end, is therefore no sign that it's stable. In the other limit, if its carbon can also become graphite with no barrier, which may be too easy, the precursor alone first goes on depositing at 425 °C in rev-vdW-DF2. Only bare C atoms and chains become graphite, so any other fragments can jam the face, and delay that by over 100 K. Each functional takes free Ni(tmeda)Cl2 at its own lowest spin, with 0 unpaired electrons in rev-vdW-DF2, but 2 in r²SCAN+rVV10 and 2 in RPBE. On the face they all began from rev-vdW-DF2's spin, so one that favours another may bind it too weakly, by up to several tenths of an eV.", "rev-vdW-DF2": 448.0, "r²SCAN+rVV10": 348.0, "optB88-vdW": 648.0, "RPBE": 898.0}, {"member": "Ni₂Al₃(10-11)", "note": "None up to 923 K in rev-vdW-DF2, r²SCAN+rVV10, optB88-vdW and RPBE. As the precursor lands, a ligand already lets go of much of its hold on the metal, so its binding includes that, and its first barriers aren't those of the whole molecule. Whether a search finds such a form is partly chance, and can make similar precursors' binding differ by over 2 eV. The precursor's carbon has no sink in the model's main runs, so any that stays shuts the face, and limits the growth by assumption. A lack of deposition by the precursor alone, or a window's upper end, is therefore no sign that it's stable. In the other limit, if its carbon can also become graphite with no barrier, which may be too easy, the precursor alone still stops up to 650 °C in rev-vdW-DF2. Other residues, or fragments that don't reach bare C, can still shut the face, so that is no sign of stability either. Each functional takes free Ni(tmeda)Cl2 at its own lowest spin, with 0 unpaired electrons in rev-vdW-DF2, but 2 in r²SCAN+rVV10 and 2 in RPBE. On the face they all began from rev-vdW-DF2's spin, so one that favours another may bind it too weakly, by up to several tenths of an eV."}], "agreement": {"margin": 25.0, "all methods but RPBE": {"on_each_member's_sign": {"agree": 2, "disagree": 0}, "on_each_pair's_order": {"agree": 0, "disagree": 0, "too_close_to_tell": 1}}, "all methods": {"on_each_member's_sign": {"agree": 2, "disagree": 0}, "on_each_pair's_order": {"agree": 0, "disagree": 0, "too_close_to_tell": 1}}, "r²SCAN+rVV10 against rev-vdW-DF2": {"on_each_member's_sign": {"agree": 2, "disagree": 0}, "on_each_pair's_order": {"agree": 0, "disagree": 0, "too_close_to_tell": 1}, "mean_difference": -50.0, "mean_absolute_difference_as_percent_of_the_mean_size": 13.0, "mean_absolute_difference_in_changes_between_members_as_percent_of_their_mean_size": 80.0}, "optB88-vdW against rev-vdW-DF2": {"on_each_member's_sign": {"agree": 2, "disagree": 0}, "on_each_pair's_order": {"agree": 1, "disagree": 0}, "mean_difference": 112.0, "mean_absolute_difference_as_percent_of_the_mean_size": 29.2, "mean_absolute_difference_in_changes_between_members_as_percent_of_their_mean_size": 140.0}}}, {"quantity": "the lowest temperature at which the precursor by itself goes on depositing if its carbon can also become graphite with no barrier, in K", "methods_and_checks": ["Our own mean-field simulations of thermal ALD on one face of the film, every 25 °C from 50 to 650 °C, with rate constants from plane-wave DFT: rev-vdW-DF2's structures and vibrations, and each functional's single points. Doses are 10 Pa of the precursor for 2 s and 100 Pa of each co-reactant for 10 s. optB88-vdW is close kin to rev-vdW-DF2, and RPBE has no dispersion, which can give a molecule a false barrier to landing. The model has only the film's own surface and buries free carbon only where a quantity says so, so it can miss the decomposition that ends a real window. It assumes that by-products never return, so that an uphill cycle can run, that a dose of Si or B limits itself, and that just one layer of a compound film can react in a cycle, and mixes freely. It also assumes that H and a co-reactant's own species don't crowd the precursor's, though in DFT's layers they do. Many windows rest on that, so a note gives rev-vdW-DF2's value with shared crowding where it differs. Each cycle has its own list of steps, whose choice can change a carbon-bearing precursor's growth hundreds of times, and decide whether there is any. A full layer can jam, since a step's products need their whole size in it, which can give a false lack of growth. Growth can be very sensitive to those sizes: making one residue 7% smaller cut one cycle's a hundredfold, and giving fragments that differ only in H their own sizes, in place of one, moved some onsets by over 200 K, in several functionals alike. Growth counts as the film's where it's near its composition, the precursor doesn't go on depositing with its residues, and no one foreign solid stays favoured, with over one atom a nm² of its foreign elements on the face, through all the doses (in unlimited growth, the precursor's) of the last cycle, or of most of the last ones where they swing. One usually is after some dose, so a real film may be impure. Growth doesn't count as self-limited where a longer dose of the precursor, or of a co-reactant with Al or Zn, was found to raise the deposit steeply, to several layers. All four functionals put every checked deposition from a halide, a carbonyl or RuO4 too far uphill, by about half of its enthalpy's mean size, so a lack of growth, or etching, may be false even where they agree. This model missed our pass mark against published processes (70% of each outcome right, and temperatures within 50 K, better than guessing their median and 75% in order). So did an earlier version, whose cases guided its changes. It ran at its own doses, on flat faces, and is fitted to no case, but wasn't built blind to any. Growth counted, self-limited or not, at any temperature that the paper tried, unless one foreign solid stayed favoured. The figures are rev-vdW-DF2's. Its new cases are too few for a pass. Of 6 processes that grew the metal, it grew it in 3, but all of those are just old cases with one more dose. In 6 that grew an oxide or a nitride, it grew no metal, but nothing else either. For 7 precursors, its temperatures of decomposition were a mean 219 K from the published ones (42% of the absolute temperature; +162 K with its sign), or 120 K (23%; +40 K) if their carbon can become graphite, against 85 K for guessing their median. Many of the published ones are only upper bounds, and one is disputed. On the old cases, which are no test of the changes, it grew the metal in 19 of the 24 that did (RPBE in 4, and rev-vdW-DF2 in 2 if every adsorbate crowds every other), and wrongly in 3 of the 11 that didn't. It was off by 78 K (16%; +58 K) in 18 lowest reported temperatures of growth, against 47 K for guessing, and by 267 K (50%; +255 K) in 8 of decomposition, or 126 K (24%; +37 K) with graphite, against 86 K. Temperatures outside 50 to 650 °C count as those ends, and without graphite 9 of the 15 precursors didn't decompose below 650 °C. Most of the processes that grew the metal burn the ligands of Ru, Rh or Ir, and none confirms the model's growth from a chloride, or of a silicide or an aluminide. The model also missed our pass mark on published processes for Co, Cu, Ni, Pt, W and four nitrides, with no silicide or aluminide among them. They were listed beforehand, but the model was then changed after runs on closely related cycles, and a few weren't calculated. In rev-vdW-DF2 it grew the metal in 13 of 15 that did (7 if every adsorbate crowds every other, and 4 in RPBE), though two of those were only a Cu precursor's own decomposition. The count stayed at 13 until more of nitrogen's steps were added, which made it 14, but that came after these results had been seen, so the gain is no test. It grew the metal in just 2 of 12 more that had been set aside as poorer tests. It grew a conducting nitride in 2 of 10 that did, and only from 450 °C. Of 28 that gave an oxide, another nitride or nothing, it wrongly grew the conductor in 11 (4 with that crowding), and nothing in 14. With O₂ or O₃ as the only co-reactant, all 12 processes of Co, Cu, Ni and W really gave oxides, but it gave the metal in 7. It was off by a mean 122 K (23% of the absolute temperature; +89 K with its sign) in 11 lowest reported temperatures of growth, most of all on the nitrides, against 79 K for guessing their median. In 11 temperatures of decomposition, many only bounds and none on Cu or Ni, it was off by 264 K (51%; +264 K), or 135 K (26%; +84 K) with graphite, against 66 K. Those figures count as 650 °C the 2 that didn't grow below that, and the 7 that didn't decompose (1 with graphite)."], "members": [{"member": "NiAl(100)", "note": "With shared crowding, 648 K. Any metal from the precursor by itself grows at this compound face's rates, though it would soon cover the face, so such growth may be false. As the precursor lands, a ligand already lets go of much of its hold on the metal, so its binding includes that, and its first barriers aren't those of the whole molecule. Whether a search finds such a form is partly chance, and can make similar precursors' binding differ by over 2 eV. The precursor's carbon has no sink in the model's main runs, so any that stays shuts the face, and limits the growth by assumption. A lack of deposition by the precursor alone, or a window's upper end, is therefore no sign that it's stable. In the other limit, if its carbon can also become graphite with no barrier, which may be too easy, the precursor alone first goes on depositing at 350 °C in rev-vdW-DF2. Only bare C atoms and chains become graphite, so any other fragments can jam the face, and delay that by over 100 K. Each functional takes free Ni(tmeda)Cl2 at its own lowest spin, with 0 unpaired electrons in rev-vdW-DF2, but 2 in r²SCAN+rVV10 and 2 in RPBE. On the face they all began from rev-vdW-DF2's spin, so one that favours another may bind it too weakly, by up to several tenths of an eV. Near or below the simulated amounts of C*, DFT's layers rebuild the face or react, so their saturation is unsure, and a real face may go on reacting.", "rev-vdW-DF2": 623.0, "r²SCAN+rVV10": 648.0, "optB88-vdW": 623.0, "RPBE": 848.0}, {"member": "NiAl(110)", "note": "With shared crowding, 723 K. The precursor's carbon has no sink in the model's main runs, so any that stays shuts the face, and limits the growth by assumption. A lack of deposition by the precursor alone, or a window's upper end, is therefore no sign that it's stable. In the other limit, if its carbon can also become graphite with no barrier, which may be too easy, the precursor alone first goes on depositing at 425 °C in rev-vdW-DF2. Only bare C atoms and chains become graphite, so any other fragments can jam the face, and delay that by over 100 K. Each functional takes free Ni(tmeda)Cl2 at its own lowest spin, with 0 unpaired electrons in rev-vdW-DF2, but 2 in r²SCAN+rVV10 and 2 in RPBE. On the face they all began from rev-vdW-DF2's spin, so one that favours another may bind it too weakly, by up to several tenths of an eV.", "rev-vdW-DF2": 698.0, "r²SCAN+rVV10": 773.0, "optB88-vdW": 698.0, "RPBE": 873.0}, {"member": "Ni₂Al₃(10-11)", "note": "No temperature can be given in rev-vdW-DF2, r²SCAN+rVV10, optB88-vdW and RPBE. As the precursor lands, a ligand already lets go of much of its hold on the metal, so its binding includes that, and its first barriers aren't those of the whole molecule. Whether a search finds such a form is partly chance, and can make similar precursors' binding differ by over 2 eV. The precursor's carbon has no sink in the model's main runs, so any that stays shuts the face, and limits the growth by assumption. A lack of deposition by the precursor alone, or a window's upper end, is therefore no sign that it's stable. In the other limit, if its carbon can also become graphite with no barrier, which may be too easy, the precursor alone still stops up to 650 °C in rev-vdW-DF2. Other residues, or fragments that don't reach bare C, can still shut the face, so that is no sign of stability either. Each functional takes free Ni(tmeda)Cl2 at its own lowest spin, with 0 unpaired electrons in rev-vdW-DF2, but 2 in r²SCAN+rVV10 and 2 in RPBE. On the face they all began from rev-vdW-DF2's spin, so one that favours another may bind it too weakly, by up to several tenths of an eV."}], "agreement": {"margin": 25.0, "all methods but RPBE": {"on_each_member's_sign": {"agree": 2, "disagree": 0}, "on_each_pair's_order": {"agree": 1, "disagree": 0}}, "all methods": {"on_each_member's_sign": {"agree": 2, "disagree": 0}, "on_each_pair's_order": {"agree": 0, "disagree": 0, "too_close_to_tell": 1}}, "r²SCAN+rVV10 against rev-vdW-DF2": {"on_each_member's_sign": {"agree": 2, "disagree": 0}, "on_each_pair's_order": {"agree": 1, "disagree": 0}, "mean_difference": 50.0, "mean_absolute_difference_as_percent_of_the_mean_size": 7.6, "mean_absolute_difference_in_changes_between_members_as_percent_of_their_mean_size": 66.7}, "optB88-vdW against rev-vdW-DF2": {"on_each_member's_sign": {"agree": 2, "disagree": 0}, "on_each_pair's_order": {"agree": 1, "disagree": 0}, "mean_difference": 0.0, "mean_absolute_difference_as_percent_of_the_mean_size": 0.0, "mean_absolute_difference_in_changes_between_members_as_percent_of_their_mean_size": 0.0}, "RPBE against rev-vdW-DF2": {"on_each_member's_sign": {"agree": 2, "disagree": 0}, "on_each_pair's_order": {"agree": 0, "disagree": 0, "too_close_to_tell": 1}, "mean_difference": 200.0, "mean_absolute_difference_as_percent_of_the_mean_size": 30.3, "mean_absolute_difference_in_changes_between_members_as_percent_of_their_mean_size": 66.7}}}, {"quantity": "the width of the film's window of self-limited growth up to 400 °C, in K (25 for each temperature in it)", "methods_and_checks": ["Our own mean-field simulations of thermal ALD on one face of the film, every 25 °C from 50 to 650 °C, with rate constants from plane-wave DFT: rev-vdW-DF2's structures and vibrations, and each functional's single points. Doses are 10 Pa of the precursor for 2 s and 100 Pa of each co-reactant for 10 s. optB88-vdW is close kin to rev-vdW-DF2, and RPBE has no dispersion, which can give a molecule a false barrier to landing. The model has only the film's own surface and buries free carbon only where a quantity says so, so it can miss the decomposition that ends a real window. It assumes that by-products never return, so that an uphill cycle can run, that a dose of Si or B limits itself, and that just one layer of a compound film can react in a cycle, and mixes freely. It also assumes that H and a co-reactant's own species don't crowd the precursor's, though in DFT's layers they do. Many windows rest on that, so a note gives rev-vdW-DF2's value with shared crowding where it differs. Each cycle has its own list of steps, whose choice can change a carbon-bearing precursor's growth hundreds of times, and decide whether there is any. A full layer can jam, since a step's products need their whole size in it, which can give a false lack of growth. Growth can be very sensitive to those sizes: making one residue 7% smaller cut one cycle's a hundredfold, and giving fragments that differ only in H their own sizes, in place of one, moved some onsets by over 200 K, in several functionals alike. Growth counts as the film's where it's near its composition, the precursor doesn't go on depositing with its residues, and no one foreign solid stays favoured, with over one atom a nm² of its foreign elements on the face, through all the doses (in unlimited growth, the precursor's) of the last cycle, or of most of the last ones where they swing. One usually is after some dose, so a real film may be impure. Growth doesn't count as self-limited where a longer dose of the precursor, or of a co-reactant with Al or Zn, was found to raise the deposit steeply, to several layers. All four functionals put every checked deposition from a halide, a carbonyl or RuO4 too far uphill, by about half of its enthalpy's mean size, so a lack of growth, or etching, may be false even where they agree. This model missed our pass mark against published processes (70% of each outcome right, and temperatures within 50 K, better than guessing their median and 75% in order). So did an earlier version, whose cases guided its changes. It ran at its own doses, on flat faces, and is fitted to no case, but wasn't built blind to any. Growth counted, self-limited or not, at any temperature that the paper tried, unless one foreign solid stayed favoured. The figures are rev-vdW-DF2's. Its new cases are too few for a pass. Of 6 processes that grew the metal, it grew it in 3, but all of those are just old cases with one more dose. In 6 that grew an oxide or a nitride, it grew no metal, but nothing else either. For 7 precursors, its temperatures of decomposition were a mean 219 K from the published ones (42% of the absolute temperature; +162 K with its sign), or 120 K (23%; +40 K) if their carbon can become graphite, against 85 K for guessing their median. Many of the published ones are only upper bounds, and one is disputed. On the old cases, which are no test of the changes, it grew the metal in 19 of the 24 that did (RPBE in 4, and rev-vdW-DF2 in 2 if every adsorbate crowds every other), and wrongly in 3 of the 11 that didn't. It was off by 78 K (16%; +58 K) in 18 lowest reported temperatures of growth, against 47 K for guessing, and by 267 K (50%; +255 K) in 8 of decomposition, or 126 K (24%; +37 K) with graphite, against 86 K. Temperatures outside 50 to 650 °C count as those ends, and without graphite 9 of the 15 precursors didn't decompose below 650 °C. Most of the processes that grew the metal burn the ligands of Ru, Rh or Ir, and none confirms the model's growth from a chloride, or of a silicide or an aluminide. The model also missed our pass mark on published processes for Co, Cu, Ni, Pt, W and four nitrides, with no silicide or aluminide among them. They were listed beforehand, but the model was then changed after runs on closely related cycles, and a few weren't calculated. In rev-vdW-DF2 it grew the metal in 13 of 15 that did (7 if every adsorbate crowds every other, and 4 in RPBE), though two of those were only a Cu precursor's own decomposition. The count stayed at 13 until more of nitrogen's steps were added, which made it 14, but that came after these results had been seen, so the gain is no test. It grew the metal in just 2 of 12 more that had been set aside as poorer tests. It grew a conducting nitride in 2 of 10 that did, and only from 450 °C. Of 28 that gave an oxide, another nitride or nothing, it wrongly grew the conductor in 11 (4 with that crowding), and nothing in 14. With O₂ or O₃ as the only co-reactant, all 12 processes of Co, Cu, Ni and W really gave oxides, but it gave the metal in 7. It was off by a mean 122 K (23% of the absolute temperature; +89 K with its sign) in 11 lowest reported temperatures of growth, most of all on the nitrides, against 79 K for guessing their median. In 11 temperatures of decomposition, many only bounds and none on Cu or Ni, it was off by 264 K (51%; +264 K), or 135 K (26%; +84 K) with graphite, against 66 K. Those figures count as 650 °C the 2 that didn't grow below that, and the 7 that didn't decompose (1 with graphite)."], "members": [{"member": "NiAl(100)", "note": "Any metal from the precursor by itself grows at this compound face's rates, though it would soon cover the face, so such growth may be false. As the precursor lands, a ligand already lets go of much of its hold on the metal, so its binding includes that, and its first barriers aren't those of the whole molecule. Whether a search finds such a form is partly chance, and can make similar precursors' binding differ by over 2 eV. The precursor's carbon has no sink in the model's main runs, so any that stays shuts the face, and limits the growth by assumption. A lack of deposition by the precursor alone, or a window's upper end, is therefore no sign that it's stable. In the other limit, if its carbon can also become graphite with no barrier, which may be too easy, the precursor alone first goes on depositing at 350 °C in rev-vdW-DF2. Only bare C atoms and chains become graphite, so any other fragments can jam the face, and delay that by over 100 K. Each functional takes free Ni(tmeda)Cl2 at its own lowest spin, with 0 unpaired electrons in rev-vdW-DF2, but 2 in r²SCAN+rVV10 and 2 in RPBE. On the face they all began from rev-vdW-DF2's spin, so one that favours another may bind it too weakly, by up to several tenths of an eV. In rev-vdW-DF2 at 350 to 400 °C a dose converts or removes nearly all of the main solid in the one layer within reach, so with a deeper reach it might go on. Near or below the simulated amounts of C*, DFT's layers rebuild the face or react, so their saturation is unsure, and a real face may go on reacting.", "rev-vdW-DF2": 0.0, "r²SCAN+rVV10": 0.0, "optB88-vdW": 0.0, "RPBE": 0.0}, {"member": "NiAl(110)", "note": "The precursor's carbon has no sink in the model's main runs, so any that stays shuts the face, and limits the growth by assumption. A lack of deposition by the precursor alone, or a window's upper end, is therefore no sign that it's stable. In the other limit, if its carbon can also become graphite with no barrier, which may be too easy, the precursor alone first goes on depositing at 425 °C in rev-vdW-DF2. Only bare C atoms and chains become graphite, so any other fragments can jam the face, and delay that by over 100 K. Each functional takes free Ni(tmeda)Cl2 at its own lowest spin, with 0 unpaired electrons in rev-vdW-DF2, but 2 in r²SCAN+rVV10 and 2 in RPBE. On the face they all began from rev-vdW-DF2's spin, so one that favours another may bind it too weakly, by up to several tenths of an eV. At 375 °C in r²SCAN+rVV10; 325 to 350 °C in optB88-vdW the cycles don't settle, but swing, and their mean is given. Such swings need the model's uniform layer, and may not be real. In rev-vdW-DF2 at 350 to 400 °C a dose converts or removes nearly all of the main solid in the one layer within reach, so with a deeper reach it might go on.", "rev-vdW-DF2": 0.0, "r²SCAN+rVV10": 0.0, "optB88-vdW": 0.0, "RPBE": 0.0}, {"member": "Ni₂Al₃(10-11)", "note": "As the precursor lands, a ligand already lets go of much of its hold on the metal, so its binding includes that, and its first barriers aren't those of the whole molecule. Whether a search finds such a form is partly chance, and can make similar precursors' binding differ by over 2 eV. The precursor's carbon has no sink in the model's main runs, so any that stays shuts the face, and limits the growth by assumption. A lack of deposition by the precursor alone, or a window's upper end, is therefore no sign that it's stable. In the other limit, if its carbon can also become graphite with no barrier, which may be too easy, the precursor alone still stops up to 650 °C in rev-vdW-DF2. Other residues, or fragments that don't reach bare C, can still shut the face, so that is no sign of stability either. Each functional takes free Ni(tmeda)Cl2 at its own lowest spin, with 0 unpaired electrons in rev-vdW-DF2, but 2 in r²SCAN+rVV10 and 2 in RPBE. On the face they all began from rev-vdW-DF2's spin, so one that favours another may bind it too weakly, by up to several tenths of an eV. Growth counts as self-limited at 550 to 650 °C in rev-vdW-DF2; 625 to 650 °C in r²SCAN+rVV10, though it's unlimited at a lower temperature. Only thresholds tell the two apart, so it may still rise in step with the dose. Growth counts as self-limited at 475 and 525 to 550 °C in optB88-vdW, but may not be saturated, since at up to 100 K less the deposit rises steeply with a longer dose. At 400 °C in RPBE the cycles don't settle, but swing, and their mean is given. Such swings need the model's uniform layer, and may not be real. In rev-vdW-DF2 at 325 to 400 °C a dose converts or removes nearly all of the main solid in the one layer within reach, so with a deeper reach it might go on.", "rev-vdW-DF2": 0.0, "r²SCAN+rVV10": 0.0, "optB88-vdW": 0.0, "RPBE": 0.0}], "agreement": {"margin": 25.0, "all methods but RPBE": {"on_each_member's_sign": {"agree": 0, "disagree": 0, "too_close_to_tell": 3}, "on_each_pair's_order": {"agree": 0, "disagree": 0, "too_close_to_tell": 3}}, "all methods": {"on_each_member's_sign": {"agree": 0, "disagree": 0, "too_close_to_tell": 3}, "on_each_pair's_order": {"agree": 0, "disagree": 0, "too_close_to_tell": 3}}, "r²SCAN+rVV10 against rev-vdW-DF2": {"on_each_member's_sign": {"agree": 0, "disagree": 0, "too_close_to_tell": 3}, "on_each_pair's_order": {"agree": 0, "disagree": 0, "too_close_to_tell": 3}, "mean_difference": 0.0, "mean_absolute_difference_as_percent_of_the_mean_size": null, "mean_absolute_difference_in_changes_between_members_as_percent_of_their_mean_size": null}, "optB88-vdW against rev-vdW-DF2": {"on_each_member's_sign": {"agree": 0, "disagree": 0, "too_close_to_tell": 3}, "on_each_pair's_order": {"agree": 0, "disagree": 0, "too_close_to_tell": 3}, "mean_difference": 0.0, "mean_absolute_difference_as_percent_of_the_mean_size": null, "mean_absolute_difference_in_changes_between_members_as_percent_of_their_mean_size": null}, "RPBE against rev-vdW-DF2": {"on_each_member's_sign": {"agree": 0, "disagree": 0, "too_close_to_tell": 3}, "on_each_pair's_order": {"agree": 0, "disagree": 0, "too_close_to_tell": 3}, "mean_difference": 0.0, "mean_absolute_difference_as_percent_of_the_mean_size": null, "mean_absolute_difference_in_changes_between_members_as_percent_of_their_mean_size": null}}}]}